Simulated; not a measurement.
{"series": "Selective deposition: Ru(tmm)(CO)₃ [tricarbonyl(trimethylenemethane)ruthenium] on a layer of BuPO₃H₂ [butylphosphonic acid] on each surface", "what_changes": "the surface", "about": "These values are gathered from the members' own records, and the series may have further members that aren't given here. A pair of members is compared in the methods that have both. The methods disagree on it if two put it in opposite orders, each by more than any stated margin, and it's otherwise too close to tell if one is within that margin. Signs are counted likewise. A percentage is null where the mean size is within the margin. Agreement between methods doesn't show that they're right.", "quantities": [{"quantity": "the whole precursor's adsorption energy on the full layer, in eV", "methods_and_checks": ["Plane-wave PAW DFT on slabs in the DFT code. Learned potentials proposed the structures, r²SCAN+rVV10 converged them, and any other method is a single point on those. Energies have no zero-point terms. Each member has the fastest of its searched reactions, by transition-state theory at 250 °C and 10 Pa, so the sort can change along the series. A product can fall back until its by-product leaves, or until a further step uses it up, which is assumed to take a second. An H atom that splits off an arriving molecule on a metal is assumed not to return. The layer is one packing in a small periodic cell, on an ideal slab, and a missing molecule repeats in every cell. A real layer has a range of gaps, and boundaries and dirt, and can spread aside to make room. A co-reactant can also change it, as by hydrolysing a silane's remaining ligands. So these numbers don't say whether a real film grows. No barrier in a layer has been checked against a measurement. Forty cases on layers were searched again, from another seed and with twice the effort. In r²SCAN+rVV10, 76 bound states moved by 0.06 eV on average (5% of the binding), and three were lower by 0.2 to 0.9 eV. 126 reactions' tops moved by 0.15 eV (13% of their mean distance from the gas's level): 12 were lower by 0.2 to 1.3 eV, and 14 higher by 0.2 to 1.0. So the fastest rate at 250 °C moved over a hundredfold on 17 of 75 faces. Both searches share their potentials and their rules for sites, and can miss the same path. These are calculated steps on ideal slabs, and no forecast of whether or where a film grows, even where the methods agree. A rule that we built on such steps called 22 of 50 published cases of selective deposition rightly (44%), where always saying “no selectivity” gets 25."], "members": [{"member": "Cu₂O(100) with 5.6 bridging OH per nm² (a model of copper's native oxide)", "r²SCAN+rVV10": -0.37, "rev-vdW-DF2": -0.32, "optB88-vdW": -0.49, "HSE06-D3(BJ)": -0.38}, {"member": "a disordered RuO₂ layer on Ru(0001), with 3.8 OH per nm² (a model of ruthenium's native oxide)", "r²SCAN+rVV10": -0.73, "rev-vdW-DF2": -0.58, "optB88-vdW": -0.87}, {"member": "amorphous Al₂O₃ with 7.2 OH per nm²", "r²SCAN+rVV10": -0.57, "rev-vdW-DF2": -0.49, "optB88-vdW": -0.75, "HSE06-D3(BJ)": -0.53, "ωB97M-V": -0.62}, {"member": "amorphous MoO₃ with 4.1 OH per nm² (a model of molybdenum's native oxide)", "r²SCAN+rVV10": -0.54, "rev-vdW-DF2": -0.49, "optB88-vdW": -0.72, "HSE06-D3(BJ)": -0.52}, {"member": "amorphous SiO₂ with 4.1 OH per nm²", "r²SCAN+rVV10": -0.77, "rev-vdW-DF2": -0.65, "optB88-vdW": -0.97, "HSE06-D3(BJ)": -0.75, "ωB97M-V": -0.83}, {"member": "amorphous Ta₂O₅ with 4.7 OH per nm²", "r²SCAN+rVV10": -0.55, "rev-vdW-DF2": -0.44, "optB88-vdW": -0.72, "HSE06-D3(BJ)": -0.51, "ωB97M-V": -0.63}, {"member": "amorphous TiO₂ with 4.1 OH per nm²", "r²SCAN+rVV10": -0.73, "rev-vdW-DF2": -0.65, "optB88-vdW": -0.95, "HSE06-D3(BJ)": -0.76, "ωB97M-V": -0.79}, {"member": "bare C54-TiSi₂(001)", "r²SCAN+rVV10": -0.73, "rev-vdW-DF2": -0.62, "optB88-vdW": -0.95}, {"member": "bare Pt(111)", "r²SCAN+rVV10": -0.37, "rev-vdW-DF2": -0.3, "optB88-vdW": -0.46}, {"member": "bare W(110)", "r²SCAN+rVV10": -0.48, "rev-vdW-DF2": -0.36, "optB88-vdW": -0.6}, {"member": "methylated amorphous SiO₂ (a model of SiOCH), with 2.8 Si–CH₃ and 1.4 OH per nm²", "r²SCAN+rVV10": -0.6, "rev-vdW-DF2": -0.51, "optB88-vdW": -0.78, "HSE06-D3(BJ)": -0.66, "ωB97M-V": -0.65}]}, {"quantity": "the energy of the fastest reaction's top on the full layer, from the reactants, in eV"}, {"quantity": "the whole precursor's adsorption energy on the layer with one molecule missing, in eV", "methods_and_checks": ["Plane-wave PAW DFT on slabs in the DFT code. Learned potentials proposed the structures, r²SCAN+rVV10 converged them, and any other method is a single point on those. Energies have no zero-point terms. Each member has the fastest of its searched reactions, by transition-state theory at 250 °C and 10 Pa, so the sort can change along the series. A product can fall back until its by-product leaves, or until a further step uses it up, which is assumed to take a second. An H atom that splits off an arriving molecule on a metal is assumed not to return. The layer is one packing in a small periodic cell, on an ideal slab, and a missing molecule repeats in every cell. A real layer has a range of gaps, and boundaries and dirt, and can spread aside to make room. A co-reactant can also change it, as by hydrolysing a silane's remaining ligands. So these numbers don't say whether a real film grows. No barrier in a layer has been checked against a measurement. Forty cases on layers were searched again, from another seed and with twice the effort. In r²SCAN+rVV10, 76 bound states moved by 0.06 eV on average (5% of the binding), and three were lower by 0.2 to 0.9 eV. 126 reactions' tops moved by 0.15 eV (13% of their mean distance from the gas's level): 12 were lower by 0.2 to 1.3 eV, and 14 higher by 0.2 to 1.0. So the fastest rate at 250 °C moved over a hundredfold on 17 of 75 faces. Both searches share their potentials and their rules for sites, and can miss the same path. These are calculated steps on ideal slabs, and no forecast of whether or where a film grows, even where the methods agree. A rule that we built on such steps called 22 of 50 published cases of selective deposition rightly (44%), where always saying “no selectivity” gets 25."], "members": [{"member": "Cu₂O(100) with 5.6 bridging OH per nm² (a model of copper's native oxide)", "r²SCAN+rVV10": -0.63, "rev-vdW-DF2": -0.54, "optB88-vdW": -0.83, "HSE06-D3(BJ)": -0.61}, {"member": "a disordered RuO₂ layer on Ru(0001), with 3.8 OH per nm² (a model of ruthenium's native oxide)", "r²SCAN+rVV10": -0.59, "rev-vdW-DF2": -0.51, "optB88-vdW": -0.78}, {"member": "amorphous Al₂O₃ with 7.2 OH per nm²", "r²SCAN+rVV10": -0.6, "rev-vdW-DF2": -0.53, "optB88-vdW": -0.81, "HSE06-D3(BJ)": -0.58, "ωB97M-V": -0.65}, {"member": "amorphous MoO₃ with 4.1 OH per nm² (a model of molybdenum's native oxide)", "r²SCAN+rVV10": -0.61, "rev-vdW-DF2": -0.55, "optB88-vdW": -0.88, "HSE06-D3(BJ)": -0.6}, {"member": "amorphous SiO₂ with 4.1 OH per nm²", "r²SCAN+rVV10": -0.7, "rev-vdW-DF2": -0.6, "optB88-vdW": -0.95, "HSE06-D3(BJ)": -0.71, "ωB97M-V": -0.81}, {"member": "amorphous Ta₂O₅ with 4.7 OH per nm²", "r²SCAN+rVV10": -0.67, "rev-vdW-DF2": -0.57, "optB88-vdW": -0.89, "HSE06-D3(BJ)": -0.65, "ωB97M-V": -0.74}, {"member": "amorphous TiO₂ with 4.1 OH per nm²", "note": "The full layer's own pose binds less well without the missing molecule.", "r²SCAN+rVV10": -0.54, "rev-vdW-DF2": -0.47, "optB88-vdW": -0.7, "HSE06-D3(BJ)": -0.56}, {"member": "bare C54-TiSi₂(001)", "r²SCAN+rVV10": -0.8, "rev-vdW-DF2": -0.65, "optB88-vdW": -1.01}, {"member": "bare Pt(111)", "r²SCAN+rVV10": -0.77, "rev-vdW-DF2": -0.63, "optB88-vdW": -0.91}, {"member": "bare W(110)", "r²SCAN+rVV10": -0.48, "rev-vdW-DF2": -0.35, "optB88-vdW": -0.59}]}, {"quantity": "the energy of the fastest reaction's top on the layer with one molecule missing, from the reactants, in eV"}]}